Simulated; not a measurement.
{"series": "Re clusters on bare WC(0001), ending in W", "what_changes": "the number of atoms", "about": "These values are gathered from the members' own records, and the series may have further members that aren't given here. A pair of members is compared in the methods that have both. The methods disagree on it if two put it in opposite orders, each by more than any stated margin, and it's otherwise too close to tell if one is within that margin. Signs are counted likewise. A percentage is null where the mean size is within the margin. Agreement between methods doesn't show that they're right.", "quantities": [{"quantity": "binding of the last atom, against a lone adatom, in eV", "methods_and_checks": ["Slab DFT in our DFT code, on the lowest flat and heaped clusters that a search with learned potentials and DFT found. Each semilocal method relaxed those, and any hybrid's or VASP's values are single points. A positive binding is a gain. One that breaks or much stretches a bond of the slab counts as reacted, and is used only where no other was found, or where most clusters react. A cluster is heaped if an atom sits on top of others, or stands over 1.2 Å above one and clearly further from the slab, so an upright one counts. Any other is called flat, and can be tilted, puckered or even three-dimensional. Either may be a saddle. This method missed our own marks against measurements. In r²SCAN+rVV10, dimers' binding on metals had a median error of 47% (0.09 eV; always guessing the measured median gives 34%), too strong in 6 of 14, with the right sign in 10 of 11 changes over 0.1 eV. Lone atoms' binding, nearly all on metals, had a median error of 26% (0.53 eV; always guessing the measured median gives 15%), too strong in 21 of 26, with the right sign in 48 of 62 changes over 0.1 eV. Whether the flat cluster of six is the lower gave the observed wetting in 50 of 59 pairs, and wrongly said 'wets' in 9 and 'does not wet' in 0, while guessing that metals alone are wetted gets 50. No nitride, silica or passivated face was among these. The search can miss a form's lowest cluster, and the slab, its mesh or a sheet's cell can be too small. A search of twice the effort from another seed, on 25 random pairs whose surface mostly stays intact, ended over 0.1 eV lower for 8 of 129 structures and as much higher for 1 (by at most 1.2 eV, or 11% of that one's binding against free atoms). It found 6 forms that the first hadn't, and missed 3. With a denser mesh (and a metal one layer thicker) or a wider sheet, the binding per atom of 12 clusters of four against free atoms moved by at most 0.09 eV (2%). Heaped less flat moved by at most 0.11 eV (10% of its mean size), but for one case whose new search missed the lowest heap, by 2.0 eV."], "members": [{"member": "2 atoms", "r²SCAN+rVV10": -0.06, "RPBE": -0.14, "PBEsol": -0.01}, {"member": "3 atoms", "r²SCAN+rVV10": 0.68, "RPBE": 0.42, "PBEsol": 0.64}, {"member": "4 atoms", "r²SCAN+rVV10": 0.95, "RPBE": 0.85, "PBEsol": 1.0}, {"member": "5 atoms", "r²SCAN+rVV10": 0.67, "RPBE": 0.54, "PBEsol": 0.81}, {"member": "6 atoms", "r²SCAN+rVV10": 1.36, "RPBE": 1.15, "PBEsol": 1.32}], "agreement": {"margin": 0.05, "all methods": {"on_each_member's_sign": {"agree": 4, "disagree": 0, "too_close_to_tell": 1}, "on_each_pair's_order": {"agree": 9, "disagree": 0, "too_close_to_tell": 1}}, "RPBE against r²SCAN+rVV10": {"on_each_member's_sign": {"agree": 5, "disagree": 0}, "on_each_pair's_order": {"agree": 9, "disagree": 0, "too_close_to_tell": 1}, "mean_difference": -0.156, "mean_absolute_difference_as_percent_of_the_mean_size": 21.0, "mean_absolute_difference_in_changes_between_members_as_percent_of_their_mean_size": 15.1}, "PBEsol against r²SCAN+rVV10": {"on_each_member's_sign": {"agree": 4, "disagree": 0, "too_close_to_tell": 1}, "on_each_pair's_order": {"agree": 9, "disagree": 0, "too_close_to_tell": 1}, "mean_difference": 0.032, "mean_absolute_difference_as_percent_of_the_mean_size": 8.6, "mean_absolute_difference_in_changes_between_members_as_percent_of_their_mean_size": 14.4}}}, {"quantity": "energy per atom over the bulk metal, in eV", "methods_and_checks": ["Slab DFT in our DFT code, on the lowest flat and heaped clusters that a search with learned potentials and DFT found. Each semilocal method relaxed those, and any hybrid's or VASP's values are single points. A positive binding is a gain. One that breaks or much stretches a bond of the slab counts as reacted, and is used only where no other was found, or where most clusters react. A cluster is heaped if an atom sits on top of others, or stands over 1.2 Å above one and clearly further from the slab, so an upright one counts. Any other is called flat, and can be tilted, puckered or even three-dimensional. Either may be a saddle. This method missed our own marks against measurements. In r²SCAN+rVV10, dimers' binding on metals had a median error of 47% (0.09 eV; always guessing the measured median gives 34%), too strong in 6 of 14, with the right sign in 10 of 11 changes over 0.1 eV. Lone atoms' binding, nearly all on metals, had a median error of 26% (0.53 eV; always guessing the measured median gives 15%), too strong in 21 of 26, with the right sign in 48 of 62 changes over 0.1 eV. Whether the flat cluster of six is the lower gave the observed wetting in 50 of 59 pairs, and wrongly said 'wets' in 9 and 'does not wet' in 0, while guessing that metals alone are wetted gets 50. No nitride, silica or passivated face was among these. The search can miss a form's lowest cluster, and the slab, its mesh or a sheet's cell can be too small. A search of twice the effort from another seed, on 25 random pairs whose surface mostly stays intact, ended over 0.1 eV lower for 8 of 129 structures and as much higher for 1 (by at most 1.2 eV, or 11% of that one's binding against free atoms). It found 6 forms that the first hadn't, and missed 3. With a denser mesh (and a metal one layer thicker) or a wider sheet, the binding per atom of 12 clusters of four against free atoms moved by at most 0.09 eV (2%). Heaped less flat moved by at most 0.11 eV (10% of its mean size), but for one case whose new search missed the lowest heap, by 2.0 eV."], "members": [{"member": "2 atoms", "r²SCAN+rVV10": 1.72, "RPBE": 1.5, "PBEsol": 1.72}, {"member": "3 atoms", "r²SCAN+rVV10": 1.48, "RPBE": 1.34, "PBEsol": 1.5}, {"member": "4 atoms", "r²SCAN+rVV10": 1.29, "RPBE": 1.15, "PBEsol": 1.3}, {"member": "5 atoms", "r²SCAN+rVV10": 1.24, "RPBE": 1.09, "PBEsol": 1.22}, {"member": "6 atoms", "r²SCAN+rVV10": 1.09, "RPBE": 0.96, "PBEsol": 1.09}], "agreement": {"margin": 0.04, "all methods": {"on_each_member's_sign": {"agree": 5, "disagree": 0}, "on_each_pair's_order": {"agree": 10, "disagree": 0}}, "RPBE against r²SCAN+rVV10": {"on_each_member's_sign": {"agree": 5, "disagree": 0}, "on_each_pair's_order": {"agree": 10, "disagree": 0}, "mean_difference": -0.156, "mean_absolute_difference_as_percent_of_the_mean_size": 11.4, "mean_absolute_difference_in_changes_between_members_as_percent_of_their_mean_size": 12.7}, "PBEsol against r²SCAN+rVV10": {"on_each_member's_sign": {"agree": 5, "disagree": 0}, "on_each_pair's_order": {"agree": 10, "disagree": 0}, "mean_difference": 0.002, "mean_absolute_difference_as_percent_of_the_mean_size": 0.7, "mean_absolute_difference_in_changes_between_members_as_percent_of_their_mean_size": 6.0}}}, {"quantity": "heaped less flat, for the whole cluster (positive if flat is lower), in eV", "methods_and_checks": ["Slab DFT in our DFT code, on the lowest flat and heaped clusters that a search with learned potentials and DFT found. Each semilocal method relaxed those, and any hybrid's or VASP's values are single points. A positive binding is a gain. One that breaks or much stretches a bond of the slab counts as reacted, and is used only where no other was found, or where most clusters react. A cluster is heaped if an atom sits on top of others, or stands over 1.2 Å above one and clearly further from the slab, so an upright one counts. Any other is called flat, and can be tilted, puckered or even three-dimensional. Either may be a saddle. This method missed our own marks against measurements. In r²SCAN+rVV10, dimers' binding on metals had a median error of 47% (0.09 eV; always guessing the measured median gives 34%), too strong in 6 of 14, with the right sign in 10 of 11 changes over 0.1 eV. Lone atoms' binding, nearly all on metals, had a median error of 26% (0.53 eV; always guessing the measured median gives 15%), too strong in 21 of 26, with the right sign in 48 of 62 changes over 0.1 eV. Whether the flat cluster of six is the lower gave the observed wetting in 50 of 59 pairs, and wrongly said 'wets' in 9 and 'does not wet' in 0, while guessing that metals alone are wetted gets 50. No nitride, silica or passivated face was among these. The search can miss a form's lowest cluster, and the slab, its mesh or a sheet's cell can be too small. A search of twice the effort from another seed, on 25 random pairs whose surface mostly stays intact, ended over 0.1 eV lower for 8 of 129 structures and as much higher for 1 (by at most 1.2 eV, or 11% of that one's binding against free atoms). It found 6 forms that the first hadn't, and missed 3. With a denser mesh (and a metal one layer thicker) or a wider sheet, the binding per atom of 12 clusters of four against free atoms moved by at most 0.09 eV (2%). Heaped less flat moved by at most 0.11 eV (10% of its mean size), but for one case whose new search missed the lowest heap, by 2.0 eV."], "members": [{"member": "3 atoms", "r²SCAN+rVV10": 3.12, "RPBE": 2.66, "PBEsol": 3.17}, {"member": "4 atoms", "r²SCAN+rVV10": 1.77, "RPBE": 1.51, "PBEsol": 1.71}, {"member": "5 atoms", "r²SCAN+rVV10": 1.13, "RPBE": 0.98, "PBEsol": 1.21}, {"member": "6 atoms", "r²SCAN+rVV10": 1.47, "RPBE": 1.28, "PBEsol": 1.48}], "agreement": {"margin": 0.05, "all methods": {"on_each_member's_sign": {"agree": 4, "disagree": 0}, "on_each_pair's_order": {"agree": 6, "disagree": 0}}, "RPBE against r²SCAN+rVV10": {"on_each_member's_sign": {"agree": 4, "disagree": 0}, "on_each_pair's_order": {"agree": 6, "disagree": 0}, "mean_difference": -0.265, "mean_absolute_difference_as_percent_of_the_mean_size": 14.2, "mean_absolute_difference_in_changes_between_members_as_percent_of_their_mean_size": 15.9}, "PBEsol against r²SCAN+rVV10": {"on_each_member's_sign": {"agree": 4, "disagree": 0}, "on_each_pair's_order": {"agree": 6, "disagree": 0}, "mean_difference": 0.02, "mean_absolute_difference_as_percent_of_the_mean_size": 2.7, "mean_absolute_difference_in_changes_between_members_as_percent_of_their_mean_size": 7.3}}}]}